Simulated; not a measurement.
{"title": "Diffusion of F through W, as an interstitial", "series": ["F in elemental metals, between the sites", "Light impurities in W, between the sites"], "method": "Plane-wave PAW DFT in VASP 6.6.1, in a neutral periodic cell of the ideal crystal, of fixed size, with no spin–orbit coupling. The supercells have no spin, though PBEsol tested the guest's main structures for a moment. The learned potentials PET-MAD-S 1.6 and PET-OMAD-S 1.0 proposed structures and shaped the optimiser's steps, and give none of the values. r²SCAN relaxed them with quicker settings: a coarse 2×2×2 k-mesh, a smearing of 0.2 eV, a cutoff of 400 eV, and softer PAW datasets, some with fewer semicore shells. Those also gave the guest's force constants, by central differences with the host held still. Its final energies are single points at 500 eV, with the recommended or harder datasets, on a 5×5×5 mesh in the coarse mesh's density (Harris's energy), extrapolated from a smearing of 0.1 eV to none. For those each structure was given any symmetry that it had within 0.1 Å, and stretched to those datasets' lattice, which was relaxed at 800 eV. r²SCAN+rVV10, PBEsol and RPBE gave single points at those structures on the coarse mesh, stretched to each one's own lattice (for r²SCAN+rVV10 only to first order, by the pressure), and take r²SCAN's correction for the mesh and its force constants. Each relaxed its own gases and elements.", "search": "Between them the potentials found 3 forms and tried 53 paths. r²SCAN's runs on those that could matter numbered 2 for single points, 1 for relaxations and 1 for searches for saddles. Each new saddle that converged was followed down to its ends. Twenty random cases were searched again, harder and from another seed but with the same potentials. They gave no path that was over 0.02 eV (1%) lower. The guest may push out a host atom that stays near, but the crystal has no other defect. In a real film, grain boundaries are often much faster than the lattice.", "definitions": "A migration barrier is the highest saddle of the lowest path found on which the guest can travel without end in those directions, over its lowest form. Directions are on the conventional cell's three axes. The diffusivity is a lone interstitial's, from harmonic transition-state theory for each hop found, summed over the crystal's network of them. It counts only the guest's own vibrations, and leaves out the host's, tunnelling, recrossing, expansion, melting and changes of phase. The theory fails where a barrier is under a few kT, and an error of 0.1 eV is 0.75 decades at 400 °C. The activation energy and D₀ are those of the tangent to ln D against 1/kT. The permeability is the interstitials' steady flux times a film's thickness, with 1 bar of each named gas on one side and no guest on the other. It assumes a dilute solution, surfaces in equilibrium with the gases, and that no compound of the guest forms, so under a reactive gas it's only a coefficient, to be scaled down to the guest's real activity. A relaxation volume is the defect's swelling of the crystal at a fixed shape: the rise in the cell's pressure times its volume, over the bulk modulus for an even scaling of the perfect crystal. A free crystal's can differ much where the crystal is anisotropic or its atoms shift under pressure, and a small one even in sign. The strain energy is roughly what the even swelling would release, and hasn't been taken off.", "known_errors": "We found no sound measurement for this sort of guest and host, so these values are unchecked. In tests, a still finer mesh moved barriers by up to 0.04 eV (3%) in eight cases, harder datasets at 600 eV by up to 0.01 eV (1%) in six, and a self-consistent density by as much in five. The fine mesh's own correction can be 0.2 eV (about 10%), so the path that the coarse one chose may not be quite the lowest. The cell's size wasn't tested. Relaxation volumes come from the coarse mesh, and were up to 12% off for five interstitials, and probably about 20% for copper's vacancy, though one doubtful test gave 50%. A hop that seemed to lie well under the highest had only one single point, which can miss its top.", "host": {"name": "W", "structure": "body-centred cubic", "space_group": "Im-3m (229)", "r²SCAN lattice constants, Å": [3.173, 3.173, 3.173], "r²SCAN bulk modulus, under a uniform stretch with no relaxation, GPa": 321, "supercell": "108 sites, about 13 Å or more from their images"}, "traps": "In r²SCAN, a vacancy binds this guest by 4.21 eV. With vacancies in equilibrium, r²SCAN has only about 10^-6 of the guests as interstitials at 400 °C. So a measured diffusivity would be that much lower, unless the guest moves faster with vacancies, which wasn't calculated. Such traps lower the effective diffusivity, but not the steady permeation by interstitials.", "values": {"migration barrier in all three dimensions, eV": {"static": {"r²SCAN": 0.34, "r²SCAN+rVV10": 0.35, "PBEsol": 0.33, "RPBE": 0.32}, "with zero-point energies": {"r²SCAN": 0.32, "r²SCAN+rVV10": 0.32, "PBEsol": 0.31, "RPBE": 0.29}}, "agreement": "r²SCAN, r²SCAN+rVV10, PBEsol and RPBE put the lowest static barrier from 0.32 to 0.35 eV, a spread of 9% of r²SCAN's value.", "diffusivity": {"log₁₀ D, with D in m²/s": {"100 °C": {"r²SCAN": -11.6, "r²SCAN+rVV10": -11.6, "PBEsol": -11.4, "RPBE": -11.2}, "400 °C": {"r²SCAN": -9.5, "r²SCAN+rVV10": -9.6, "PBEsol": -9.5, "RPBE": -9.3}, "800 °C": {"r²SCAN": -8.6, "r²SCAN+rVV10": -8.6, "PBEsol": -8.5, "RPBE": -8.5}}, "activation energy at 400 °C, eV": {"r²SCAN": 0.34, "r²SCAN+rVV10": 0.34, "PBEsol": 0.33, "RPBE": 0.31}, "log₁₀ D₀ at 400 °C, with D₀ in m²/s": {"r²SCAN": -7.0, "r²SCAN+rVV10": -7.0, "PBEsol": -7.0, "RPBE": -7.0}}, "log₁₀ of the permeability, in atoms m⁻¹ s⁻¹": {"under F₂": {"100 °C": {"r²SCAN": -26.1, "r²SCAN+rVV10": -25.8, "PBEsol": -26.7, "RPBE": -31.7}, "400 °C": {"r²SCAN": -6.6, "r²SCAN+rVV10": -6.4, "PBEsol": -6.9, "RPBE": -9.6}, "800 °C": {"r²SCAN": 2.6, "r²SCAN+rVV10": 2.7, "PBEsol": 2.4, "RPBE": 0.6}}, "under HF and H₂": {"100 °C": {"r²SCAN": -63.6, "r²SCAN+rVV10": -63.1, "PBEsol": -63.8, "RPBE": -67.4}, "400 °C": {"r²SCAN": -27.5, "r²SCAN+rVV10": -27.2, "PBEsol": -27.6, "RPBE": -29.6}, "800 °C": {"r²SCAN": -10.6, "r²SCAN+rVV10": -10.5, "PBEsol": -10.7, "RPBE": -12.0}}}}, "the lowest form, in r²SCAN": {"form": "The guest lies 1.77 Å from the nearest site, which is one of W.", "guest's nearest atoms' distances, Å": {"W": [2.02, 2.02, 2.02, 2.02]}, "guest's Bader charge, e": -0.84, "guest's Bader volume, Å³": 6.9, "quanta of the guest's vibrations, meV": [49, 73, 73], "relaxation volume, Å³": 11.0, "strain energy of the fixed cell, eV": 0.07, "atoms around the guest (x y z from it, Å)": "W 0.00 -1.81 -0.90; W -1.81 0.00 0.90; W 0.00 1.81 -0.90; W 1.81 0.00 0.90; W 0.00 1.60 2.43; W 0.00 -1.60 2.43; W 1.60 0.00 -2.43; W -1.60 0.00 -2.43"}, "the highest saddle for travel in all three dimensions, in r²SCAN": {"on a hop in which": "the guest moves 1.12 Å", "form": "The guest lies 1.65 Å from the nearest site, which is one of W.", "guest's nearest atoms' distances, Å": {"W": [1.98, 1.98, 2.05, 2.38, 2.38]}, "guest's Bader charge, e": -0.85, "guest's Bader volume, Å³": 7.1, "quanta of the guest's vibrations across the path, meV": [59, 87], "relaxation volume, Å³": 11.0, "strain energy of the fixed cell, eV": 0.07, "atoms around the guest (x y z from it, Å)": "W -1.90 -0.39 0.39; W 1.90 -0.39 0.39; W 0.00 1.45 -1.45; W 0.00 -1.99 -1.30; W 0.00 1.30 1.99; W 0.00 -1.96 1.96; W 1.59 -0.33 -2.86; W 1.59 2.86 0.33; W -1.59 2.86 0.33; W -1.59 -0.33 -2.86"}, "path": {"about": "These hops can be repeated without end, with any steps between forms that differ by under 0.35 Å, which are taken to have no barrier and aren't listed. Energies here are r²SCAN's with the quicker settings, which can be 0.1 eV or more off, over form A, which is the lowest. A form with no energy wasn't fully relaxed in DFT, and its shape may be a learned potential's.", "forms": {"A": {"energy, eV": 0.0, "form": "The guest lies 1.77 Å from the nearest site, which is one of W.", "guest's nearest atoms' distances, Å": {"W": [2.02, 2.02, 2.02, 2.02]}}}, "hops": [{"from": "A", "to": "A", "in which": "the guest moves 1.12 Å", "top, eV": 0.3}]}, "run_times": ["a perfect crystal, relaxed in r²SCAN in VASP, 3 runs (1 atoms): 56 to 120 s each on 32 vCPUs (AMD EPYC).", "a perfect crystal, relaxed in PBEsol in VASP, 2 runs (1 atoms): 42 to 55 s each on 32 vCPUs (AMD EPYC).", "a perfect crystal, relaxed in RPBE in VASP, 2 runs (1 atoms): 82 to 168 s each on 32 vCPUs (AMD EPYC, Intel Xeon).", "a perfect crystal, relaxed in r²SCAN+rVV10 in VASP, 2 runs (1 atoms): 68 to 73 s each on 32 vCPUs (AMD EPYC).", "a reference gas, relaxed in r²SCAN in VASP, with its vibrations, 3 runs (2 atoms): 197 to 355 s each on 16 vCPUs (AMD EPYC, Intel Xeon).", "a reference gas, relaxed in PBEsol in VASP, with its vibrations, 3 runs (2 atoms): 142 to 195 s each on 16 vCPUs (AMD EPYC, Intel Xeon).", "a reference gas, relaxed in RPBE in VASP, with its vibrations, 3 runs (2 atoms): 90 to 153 s each on 16 vCPUs (AMD EPYC).", "a reference gas, relaxed in r²SCAN+rVV10 in VASP, with its vibrations, 3 runs (2 atoms): 550 to 829 s each on 16 vCPUs (AMD EPYC).", "single points in r²SCAN and r²SCAN+rVV10 in VASP, with Bader charges by critic2, and r²SCAN's levels on the fine mesh, 3 runs (108 to 109 atoms): 3,841 to 8,099 s each on 32 vCPUs (AMD EPYC).", "a PBEsol single point in VASP, on the coarse mesh, 3 runs (108 to 109 atoms): 1,268 to 1,654 s each on 16 vCPUs (AMD EPYC, Intel Xeon).", "a RPBE single point in VASP, on the coarse mesh, 3 runs (108 to 109 atoms): 1,059 to 1,450 s each on 16 vCPUs (AMD EPYC, Intel Xeon).", "a search for forms and paths with the learned potential PET-MAD-S 1.6, which only proposes structures (109 atoms): 1,058 s on 8 vCPUs (AMD EPYC).", "a search for forms and paths with the learned potential PET-OMAD-S 1.0, which only proposes structures (109 atoms): 1,442 s on 8 vCPUs (AMD EPYC).", "the choice of the next runs, with any further paths from the learned potential PET-MAD-S 1.6, 3 runs: 2 to 3 s each on 4 vCPUs (AMD EPYC).", "a r²SCAN single point in VASP, to screen a proposed structure, 2 runs (109 atoms): 1,677 to 2,029 s each on 16 vCPUs (AMD EPYC).", "a r²SCAN relaxation in VASP, with the guest's force constants (109 atoms): 4,738 s on 32 vCPUs (AMD EPYC).", "a r²SCAN search for a saddle in VASP, with the guest's force constants and a descent to its ends (109 atoms): 4,823 s on 32 vCPUs (AMD EPYC).", "PBEsol single points in VASP, with and without spin, 2 runs (109 atoms): 2,170 to 3,113 s each on 16 vCPUs (Intel Xeon)."]}